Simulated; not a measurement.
{"series": "The (101) films of CuAl2 (θ phase) with both faces ending in Al that, as cut, lies 0.34 Å above the next layer, of Cu", "what_changes": "the thickness", "about": "These values are gathered from the members' own records, and the series may have further members that aren't given here. A pair of members is compared in the methods that have both. The methods disagree on it if two put it in opposite orders, each by more than any stated margin, and it's otherwise too close to tell if one is within that margin. Signs are counted likewise. A percentage is null where the mean size is within the margin. Agreement between methods doesn't show that they're right.", "quantities": [{"quantity": "the ballistic conductance per area along [1-1-1], in 1/(fΩ m²)", "methods_and_checks": ["Plane-wave DFT in VASP, for perfect, free-standing cuts through the crystal, relaxed in r²SCAN in their shortest repeat, and scaled to each other method's lattice. Sizes are nominal. The ballistic conductance counts the open channels at 300 K, and isn't a resistivity. It hasn't been checked against measurements."], "members": [{"member": "0.37 nm, of Al4Cu2", "r²SCAN": 0.93, "PBEsol": 0.935, "RPBE": 0.884}, {"member": "0.75 nm, of Al8Cu4", "r²SCAN": 0.639, "PBEsol": 0.657, "RPBE": 0.621}, {"member": "1.12 nm, of Al12Cu6", "note": "An atom moved by 0.6 Å from the ideal cut, so this has partly rebuilt itself, and may no longer have the named faces or the crystal's packing.", "r²SCAN": 0.542, "PBEsol": 0.549, "RPBE": 0.534}, {"member": "1.87 nm, of Al20Cu10", "r²SCAN": 0.602, "PBEsol": 0.626, "RPBE": 0.614}, {"member": "3.00 nm, of Al32Cu16", "r²SCAN": 0.558, "PBEsol": 0.576, "RPBE": 0.565}], "agreement": {"margin": 0.03, "all methods": {"on_each_member's_sign": {"agree": 5, "disagree": 0}, "on_each_pair's_order": {"agree": 8, "disagree": 0, "too_close_to_tell": 2}}, "PBEsol against r²SCAN": {"on_each_member's_sign": {"agree": 5, "disagree": 0}, "on_each_pair's_order": {"agree": 9, "disagree": 0, "too_close_to_tell": 1}, "mean_difference": 0.0144, "mean_absolute_difference_as_percent_of_the_mean_size": 2.2, "mean_absolute_difference_in_changes_between_members_as_percent_of_their_mean_size": 5.7}, "RPBE against r²SCAN": {"on_each_member's_sign": {"agree": 5, "disagree": 0}, "on_each_pair's_order": {"agree": 8, "disagree": 0, "too_close_to_tell": 2}, "mean_difference": -0.0106, "mean_absolute_difference_as_percent_of_the_mean_size": 2.8, "mean_absolute_difference_in_changes_between_members_as_percent_of_their_mean_size": 16.5}}}, {"quantity": "the ballistic conductance per area along [010], in 1/(fΩ m²)", "methods_and_checks": ["Plane-wave DFT in VASP, for perfect, free-standing cuts through the crystal, relaxed in r²SCAN in their shortest repeat, and scaled to each other method's lattice. Sizes are nominal. The ballistic conductance counts the open channels at 300 K, and isn't a resistivity. It hasn't been checked against measurements."], "members": [{"member": "0.37 nm, of Al4Cu2", "r²SCAN": 0.919, "PBEsol": 0.911, "RPBE": 0.888}, {"member": "0.75 nm, of Al8Cu4", "r²SCAN": 0.662, "PBEsol": 0.672, "RPBE": 0.644}, {"member": "1.12 nm, of Al12Cu6", "note": "An atom moved by 0.6 Å from the ideal cut, so this has partly rebuilt itself, and may no longer have the named faces or the crystal's packing.", "r²SCAN": 0.602, "PBEsol": 0.618, "RPBE": 0.606}, {"member": "1.87 nm, of Al20Cu10", "r²SCAN": 0.582, "PBEsol": 0.617, "RPBE": 0.602}, {"member": "3.00 nm, of Al32Cu16", "r²SCAN": 0.572, "PBEsol": 0.59, "RPBE": 0.585}], "agreement": {"margin": 0.03, "all methods": {"on_each_member's_sign": {"agree": 5, "disagree": 0}, "on_each_pair's_order": {"agree": 7, "disagree": 0, "too_close_to_tell": 3}}, "PBEsol against r²SCAN": {"on_each_member's_sign": {"agree": 5, "disagree": 0}, "on_each_pair's_order": {"agree": 7, "disagree": 0, "too_close_to_tell": 3}, "mean_difference": 0.0142, "mean_absolute_difference_as_percent_of_the_mean_size": 2.6, "mean_absolute_difference_in_changes_between_members_as_percent_of_their_mean_size": 12.1}, "RPBE against r²SCAN": {"on_each_member's_sign": {"agree": 5, "disagree": 0}, "on_each_pair's_order": {"agree": 7, "disagree": 0, "too_close_to_tell": 3}, "mean_difference": -0.0024, "mean_absolute_difference_as_percent_of_the_mean_size": 2.6, "mean_absolute_difference_in_changes_between_members_as_percent_of_their_mean_size": 17.2}}}, {"quantity": "the excess energy over the bulk and any surplus element, for the nominal surface, as a mean of both faces, in J/m²", "methods_and_checks": ["Plane-wave DFT in VASP, for perfect, free-standing cuts through the crystal, relaxed in r²SCAN in their shortest repeat, and scaled to each other method's lattice. Sizes are nominal. The ballistic conductance counts the open channels at 300 K, and isn't a resistivity. It hasn't been checked against measurements."], "members": [{"member": "0.37 nm, of Al4Cu2", "r²SCAN": 1.26, "PBEsol": 1.35, "RPBE": 1.02}, {"member": "0.75 nm, of Al8Cu4", "r²SCAN": 1.21, "PBEsol": 1.31, "RPBE": 0.97}, {"member": "1.12 nm, of Al12Cu6", "note": "An atom moved by 0.6 Å from the ideal cut, so this has partly rebuilt itself, and may no longer have the named faces or the crystal's packing.", "r²SCAN": 1.22, "PBEsol": 1.33, "RPBE": 1.0}, {"member": "1.87 nm, of Al20Cu10", "r²SCAN": 1.23, "PBEsol": 1.33, "RPBE": 1.0}, {"member": "3.00 nm, of Al32Cu16", "r²SCAN": 1.22, "PBEsol": 1.32, "RPBE": 0.99}], "agreement": {"margin": 0.03, "all methods": {"on_each_member's_sign": {"agree": 5, "disagree": 0}, "on_each_pair's_order": {"agree": 1, "disagree": 0, "too_close_to_tell": 9}}, "PBEsol against r²SCAN": {"on_each_member's_sign": {"agree": 5, "disagree": 0}, "on_each_pair's_order": {"agree": 1, "disagree": 0, "too_close_to_tell": 9}, "mean_difference": 0.1, "mean_absolute_difference_as_percent_of_the_mean_size": 8.1, "mean_absolute_difference_in_changes_between_members_as_percent_of_their_mean_size": null}, "RPBE against r²SCAN": {"on_each_member's_sign": {"agree": 5, "disagree": 0}, "on_each_pair's_order": {"agree": 1, "disagree": 0, "too_close_to_tell": 9}, "mean_difference": -0.232, "mean_absolute_difference_as_percent_of_the_mean_size": 18.9, "mean_absolute_difference_in_changes_between_members_as_percent_of_their_mean_size": null}}}]}